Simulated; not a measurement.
{"material": "I-4 Cu₂ZnSnS₄(100) on P6₃mc ZnO(11-20)", "family": "junctions of semiconductors and insulators", "design": {"substrate": "ZnO", "film": "Cu2ZnSnS4", "fit": 1}, "method": "One abrupt interface between two stoichiometric slabs in vacuum, at 0 K, with the film strained to the substrate. Indices are on the axes of each space group's standard setting. Each crystal was relaxed beforehand in r²SCAN+rVV10 in VASP. The learned potential PET-MAD ranked its faces and endings, and with D3 chose the arrangement, and but for magnetic metals and some other magnets set the film's thinning and inner displacements and each slab's far face, which DFT holds as they are. r²SCAN+rVV10 in our DFT code (PAW, 480 eV, dipole correction) relaxed up to 6 Å on each side of the interface, and the same atoms of each slab alone, for up to three pairs of endings. The values are those of the pair with the highest work of separation less the cost of its two cuts, which is the potential's less what the bare slabs gain in DFT. Band edges are those of the unstrained bulk crystals in HSE06, plus any spin–orbit shift from r²SCAN in VASP, lined up by the atoms' potentials in each slab's middle, and followed to the interface along any field there.", "check_against_measurements": {"summary": "The valence offsets were compared with published measurements on 103 pairs, whatever face was measured, and the conduction offsets on 40, many of them derived from measured gaps. They were 0.91 and 0.93 eV off (root mean square). Half of the valence offsets were within 0.38 eV, but 19 missed by over 1 eV, and the worst by 3.9 eV. Sorted afterwards, those with a face that is said to be made neutral by a partly filled plane, or with a warning of a field, did no better than predicting no change, and those with a gap of over 6 eV were about 1.2 eV off. The work and the dipole are unchecked. About a fifth of the library was added after this comparison: most of its magnets, ordered alloys and semimetals, every crystal of over 24 atoms, and those with Pr, Nd or a noble gas.", "properties": {"valence offset": {"bar": "missed, with a mean error in a change of 0.92 eV, against a bar of 0.35 and 1.76 for predicting no change", "least_change_taken_as_resolved": "0.95 eV"}, "conduction offset": {"bar": "missed, with a mean error in a change of 0.70 eV, against a bar of 0.35 and 1.42 for predicting no change", "least_change_taken_as_resolved": "0.95 eV"}}}, "warnings": ["Nothing tests how far the two crystals would react in time, or whether this interface could be grown. Other faces, endings or oxygen contents can give very different values."], "caution": "Some of these results are doubtful; see the notes after them.", "substrate": {"formula": "ZnO", "space_group": "P6_3mc", "lattice_lengths_A": [3.232, 3.232, 5.202], "face": "(11-20)", "cells_in_the_ending": 1, "outer_planes_before_relaxing": "Zn₂O₂, Zn₂O₂ at 1.6 Å", "on_the_relaxed_bare_face": "each element's outermost atom lies at a depth of 0.0 Å for O and 0.2 Å for Zn", "hse06_gap_eV": 2.52, "r2scan_rvv10_gap_without_spin_orbit_coupling_eV": 1.19, "spin_orbit_coupling_included": true, "bare_ionisation_energy_eV": 7.15, "bare_electron_affinity_eV": 4.63}, "film": {"formula": "Cu2ZnSnS4", "space_group": "I-4", "lattice_lengths_A": [5.396, 5.396, 10.769], "face": "(100)", "cells_in_the_ending": 1, "outer_planes_before_relaxing": "S₂, Cu₂ZnSn at 1.4 Å, S₄ at 2.8 Å (the cut goes through a plane of S₄, and leaves it partly filled, with S₂)", "on_the_relaxed_bare_face": "each element's outermost atom lies at a depth of 0.0 Å for S, 1.2 Å for Sn, 1.4 Å for Zn and 1.6 Å for Cu", "note": "The lattice lengths are the unstrained crystal's, and the bare levels the strained film's.", "hse06_gap_eV": 1.33, "r2scan_rvv10_gap_without_spin_orbit_coupling_eV": 0.49, "spin_orbit_coupling_included": true, "bare_ionisation_energy_eV": 5.65, "bare_electron_affinity_eV": 4.32}, "fit": "1 cell of Cu₂ZnSnS₄(100) on 2 of ZnO(11-20), with [010] along [1-100], in 58.2 Å² and 184 atoms; the film is strained by +3.8% and −3.4% in the plane and +0.0% along its normal", "values": {"valence_offset_eV": 1.86, "conduction_offset_eV": 0.67, "work_of_separation_J_per_m2": 0.7, "shortest_distance_across_A": 1.74, "interface_dipole_eV": 0.36, "alignment": "staggered (type II), with the lower conduction edge in ZnO and the higher valence edge in Cu₂ZnSnS₄"}, "standard_errors": {"valence_offset_eV": 0.2, "conduction_offset_eV": 0.2, "interface_dipole_eV": 0.2}, "definitions": {"valence_offset_eV": "The film's valence edge less the substrate's.", "conduction_offset_eV": "The film's conduction edge less the substrate's.", "work_of_separation_J_per_m2": "The energy to part the interface into two relaxed slabs, with the film still strained.", "shortest_distance_across_A": "The shortest distance between an atom of the substrate and one of the film.", "interface_dipole_eV": "How far joining raises the film's levels against the substrate's, from where a common vacuum level puts them.", "standard_errors": "Rough allowances for tied endings, a field in a slab, charge in r²SCAN's bands or a semimetal's gap on the k-mesh. They aren't statistical, and leave out the method's own error."}, "search": ["the learned potential PET-MAD, with D3's dispersion, relaxed 32 placings of 2 pairs of endings, and has a work of separation of 0.74 J/m² for this one", "ZnO ends, before relaxing and in one cell of its face, in Zn₂O₂, Zn₂O₂ at 1.6 Å", "Cu₂ZnSnS₄ ends, before relaxing and in one cell of its face, in S₂, Cu₂ZnSn at 1.4 Å, S₄ at 2.8 Å (the cut goes through a plane of S₄, and leaves it partly filled, with S₂)"], "other_endings": ["in the same DFT with Cu₂ZnSnS₄ ending in another arrangement of the same planes, which ranks 0.10 J/m² behind: valence offset +1.03 eV, conduction offset −0.16 eV, dipole +0.45 eV and work of separation 0.54 J/m², with a bare ionisation energy of 6.57 eV for Cu₂ZnSnS₄ and Cu–O nearest across (its joined cell's furthest atom, of Zn, moved 0.88 Å)"], "bonding": "shortest distance across 1.74 Å (S–O, the film's atom first); contacts within 1.17 times their covalent radii and 0.7 Å of both atoms' shortest: S–O 1.7 per nm² at 1.74 Å, Cu–O 3.4 per nm² at 2.08–2.32 Å, S–Zn 5.2 per nm² at 2.34–2.42 Å, Cu–Zn 3.4 per nm² at 2.79–2.89 Å, Sn–Zn 1.7 per nm² at 2.92 Å", "structure": {"cell_A": [[0.0, 5.598, 0.0], [-10.404, 0.0, 0.0], [0.0, 0.0, 60.48]], "symbols": "Zn Zn O O Zn Zn O O Zn Zn O O Zn Zn O O Zn Zn O O Zn Zn O O Zn Zn O O Zn Zn O O Zn Zn O O Zn Zn O O Zn Zn O O Zn Zn O O Zn Zn O O Zn Zn O O Zn Zn O O Zn Zn O O Zn Zn O O Zn Zn O O Zn Zn O O Zn Zn O O Zn Zn O O Zn Zn O O Zn Zn O O Zn Zn O O Zn Zn O O Zn Zn O O Zn Zn O O Zn Zn O O S S Cu Cu Zn Sn S S S S Cu Cu Zn Sn S S S S Cu Cu Zn Sn S S S S Cu Cu Zn Sn S S S S Cu Cu Zn Sn S S S S Cu Cu Zn Sn S S S S Cu Cu Zn Sn S S S S Cu Cu Zn Sn S S S S Cu Cu Zn Sn S S", "substrate_atoms": 112, "positions_from_the_learned_potential_A": [[-5.34, 0.71, 7.4], [-2.74, 4.9, 7.4], [-1.96, 0.98, 7.16], [-4.56, 4.63, 7.16], [-5.2, 3.69, 8.73], [-2.6, 1.91, 8.73], [-1.97, 3.76, 8.78], [-4.57, 1.84, 8.78], [-5.21, 0.92, 10.41], [-2.61, 4.68, 10.41], [-1.98, 0.95, 10.38], [-4.58, 4.65, 10.38], [-5.2, 3.73, 12.0], [-2.6, 1.87, 12.0], [-1.97, 3.73, 12.0], [-4.57, 1.87, 12.0], [-5.2, 0.93, 13.61], [-2.6, 4.66, 13.61], [-1.97, 0.93, 13.61], [-4.57, 4.66, 13.61], [-5.2, 3.73, 15.23], [-2.6, 1.87, 15.23], [-1.97, 3.73, 15.23], [-4.57, 1.87, 15.23], [-5.2, 0.93, 16.85], [-2.6, 4.66, 16.85], [-1.97, 0.93, 16.85], [-4.57, 4.66, 16.85], [-5.2, 3.73, 18.46], [-2.6, 1.87, 18.46], [-1.97, 3.73, 18.46], [-4.57, 1.87, 18.46], [-5.2, 0.93, 20.08], [-2.6, 4.66, 20.08], [-1.97, 0.93, 20.08], [-4.57, 4.66, 20.08], [-5.2, 3.73, 21.69], [-2.6, 1.87, 21.69], [-1.97, 3.73, 21.69], [-4.57, 1.87, 21.69], [-5.22, 0.96, 23.29], [-2.6, 4.67, 23.3], [-1.96, 0.94, 23.31], [-4.57, 4.71, 23.29], [-5.17, 3.82, 24.92], [-2.61, 1.91, 24.85], [-2.03, 3.79, 24.99], [-4.58, 1.95, 24.86], [-5.26, 1.14, 26.51], [-2.61, 4.8, 26.61], [-1.97, 1.04, 26.54], [-4.58, 4.89, 26.48], [-5.38, 4.12, 28.09], [-2.69, 2.29, 27.75], [-1.86, 3.92, 28.27], [-4.59, 2.38, 27.88], [-0.14, 0.71, 7.4], [-7.94, 4.9, 7.4], [-7.16, 0.98, 7.16], [-9.76, 4.63, 7.16], [-0.0, 3.69, 8.73], [-7.8, 1.91, 8.73], [-7.17, 3.76, 8.78], [-9.77, 1.84, 8.78], [-0.01, 0.92, 10.41], [-7.81, 4.68, 10.41], [-7.19, 0.95, 10.38], [-9.79, 4.65, 10.38], [-10.4, 3.73, 12.0], [-7.8, 1.87, 12.0], [-7.18, 3.73, 12.0], [-9.78, 1.87, 12.0], [-10.4, 0.93, 13.61], [-7.8, 4.66, 13.61], [-7.18, 0.93, 13.61], [-9.78, 4.66, 13.61], [-10.4, 3.73, 15.23], [-7.8, 1.87, 15.23], [-7.18, 3.73, 15.23], [-9.78, 1.87, 15.23], [-10.4, 0.93, 16.85], [-7.8, 4.66, 16.85], [-7.18, 0.93, 16.85], [-9.78, 4.66, 16.85], [-10.4, 3.73, 18.46], [-7.8, 1.87, 18.46], [-7.18, 3.73, 18.46], [-9.78, 1.87, 18.46], [-10.4, 0.93, 20.08], [-7.8, 4.66, 20.08], [-7.18, 0.93, 20.08], [-9.78, 4.66, 20.08], [-10.4, 3.73, 21.69], [-7.8, 1.87, 21.69], [-7.18, 3.73, 21.69], [-9.78, 1.87, 21.69], [-10.39, 0.91, 23.3], [-7.8, 4.64, 23.3], [-7.2, 0.91, 23.31], [-9.78, 4.64, 23.32], [-0.06, 3.67, 24.88], [-7.84, 1.83, 24.91], [-7.15, 3.67, 24.9], [-9.81, 1.82, 24.96], [-10.39, 0.86, 26.59], [-7.89, 4.6, 26.41], [-7.21, 0.82, 26.49], [-9.83, 4.57, 26.51], [-10.37, 3.52, 28.08], [-7.81, 1.41, 28.26], [-7.39, 3.47, 28.1], [-9.75, 1.65, 28.23], [-6.35, 2.34, 53.22], [-7.82, 0.79, 53.32], [-2.45, 4.83, 51.37], [-9.22, 1.23, 51.69], [-7.12, 4.49, 51.94], [-4.34, 1.09, 52.1], [-0.69, 0.4, 50.76], [-8.51, 3.1, 50.68], [-3.43, 3.02, 50.66], [-5.93, 0.17, 50.42], [-7.28, 1.68, 49.35], [-4.58, 4.4, 49.21], [-2.04, 1.75, 49.33], [-9.86, 4.49, 49.24], [-6.0, 3.08, 48.0], [-3.23, 0.22, 47.98], [-8.49, 0.36, 47.88], [-0.79, 3.03, 47.84], [-2.04, 4.47, 46.57], [-9.83, 1.67, 46.59], [-7.22, 4.46, 46.58], [-4.64, 1.66, 46.58], [-0.78, 0.31, 45.31], [-8.48, 2.99, 45.28], [-3.29, 3.13, 45.19], [-5.98, 0.23, 45.15], [-7.24, 1.67, 43.88], [-4.63, 4.47, 43.89], [-2.02, 1.66, 43.88], [-9.84, 4.46, 43.89], [-5.98, 3.11, 42.62], [-3.28, 0.19, 42.58], [-8.49, 0.33, 42.49], [-0.78, 3.03, 42.45], [-2.04, 4.47, 41.18], [-9.83, 1.67, 41.19], [-7.22, 4.46, 41.19], [-4.64, 1.66, 41.19], [-0.78, 0.31, 39.92], [-8.48, 2.99, 39.89], [-3.29, 3.13, 39.79], [-5.98, 0.23, 39.76], [-7.24, 1.67, 38.48], [-4.63, 4.47, 38.49], [-2.02, 1.66, 38.49], [-9.84, 4.46, 38.49], [-5.98, 3.11, 37.22], [-3.28, 0.19, 37.19], [-8.49, 0.33, 37.1], [-0.78, 3.03, 37.06], [-2.04, 4.47, 35.79], [-9.83, 1.67, 35.8], [-7.22, 4.46, 35.79], [-4.64, 1.66, 35.8], [-0.81, 0.32, 34.56], [-8.56, 3.06, 34.51], [-3.22, 3.07, 34.39], [-5.95, 0.19, 34.38], [-7.26, 1.67, 33.26], [-4.55, 4.49, 33.1], [-2.01, 1.55, 33.0], [-9.95, 4.48, 33.06], [-5.93, 3.01, 32.03], [-3.23, 0.08, 31.68], [-8.64, 0.53, 31.83], [-0.8, 3.0, 31.56], [-2.41, 4.09, 30.25], [-9.43, 2.11, 30.36], [-6.96, 4.75, 31.08], [-4.22, 2.07, 30.36], [-8.43, 3.95, 29.39], [-5.95, 0.37, 29.45]], "relaxed_positions_A": [[-5.34, 0.71, 7.4], [-2.74, 4.9, 7.4], [-1.96, 0.98, 7.16], [-4.56, 4.63, 7.16], [-5.2, 3.69, 8.73], [-2.6, 1.91, 8.73], [-1.97, 3.76, 8.78], [-4.57, 1.84, 8.78], [-5.21, 0.92, 10.41], [-2.61, 4.68, 10.41], [-1.98, 0.95, 10.38], [-4.58, 4.65, 10.38], [-5.2, 3.73, 12.0], [-2.6, 1.87, 12.0], [-1.97, 3.73, 12.0], [-4.57, 1.87, 12.0], [-5.2, 0.93, 13.61], [-2.6, 4.66, 13.61], [-1.97, 0.93, 13.61], [-4.57, 4.66, 13.61], [-5.2, 3.73, 15.23], [-2.6, 1.87, 15.23], [-1.97, 3.73, 15.23], [-4.57, 1.87, 15.23], [-5.2, 0.93, 16.85], [-2.6, 4.66, 16.85], [-1.97, 0.93, 16.85], [-4.57, 4.66, 16.85], [-5.2, 3.73, 18.46], [-2.6, 1.87, 18.46], [-1.97, 3.73, 18.46], [-4.57, 1.87, 18.46], [-5.2, 0.93, 20.08], [-2.6, 4.66, 20.08], [-1.97, 0.93, 20.08], [-4.57, 4.66, 20.08], [-5.2, 3.73, 21.69], [-2.6, 1.87, 21.69], [-1.97, 3.73, 21.69], [-4.57, 1.87, 21.69], [-5.23, 0.96, 23.3], [-2.61, 4.68, 23.31], [-1.97, 0.94, 23.31], [-4.58, 4.7, 23.28], [-5.16, 3.82, 24.94], [-2.62, 1.9, 24.88], [-2.03, 3.79, 24.99], [-4.58, 1.96, 24.84], [-5.26, 1.15, 26.51], [-2.61, 4.79, 26.62], [-1.98, 1.05, 26.57], [-4.57, 4.91, 26.47], [-5.36, 4.14, 28.11], [-2.68, 2.25, 27.87], [-1.83, 3.92, 28.25], [-4.58, 2.41, 27.83], [-0.14, 0.71, 7.4], [-7.94, 4.9, 7.4], [-7.16, 0.98, 7.16], [-9.76, 4.63, 7.16], [-0.0, 3.69, 8.73], [-7.8, 1.91, 8.73], [-7.17, 3.76, 8.78], [-9.77, 1.84, 8.78], [-0.01, 0.92, 10.41], [-7.81, 4.68, 10.41], [-7.19, 0.95, 10.38], [-9.79, 4.65, 10.38], [-10.4, 3.73, 12.0], [-7.8, 1.87, 12.0], [-7.18, 3.73, 12.0], [-9.78, 1.87, 12.0], [-10.4, 0.93, 13.61], [-7.8, 4.66, 13.61], [-7.18, 0.93, 13.61], [-9.78, 4.66, 13.61], [-10.4, 3.73, 15.23], [-7.8, 1.87, 15.23], [-7.18, 3.73, 15.23], [-9.78, 1.87, 15.23], [-10.4, 0.93, 16.85], [-7.8, 4.66, 16.85], [-7.18, 0.93, 16.85], [-9.78, 4.66, 16.85], [-10.4, 3.73, 18.46], [-7.8, 1.87, 18.46], [-7.18, 3.73, 18.46], [-9.78, 1.87, 18.46], [-10.4, 0.93, 20.08], [-7.8, 4.66, 20.08], [-7.18, 0.93, 20.08], [-9.78, 4.66, 20.08], [-10.4, 3.73, 21.69], [-7.8, 1.87, 21.69], [-7.18, 3.73, 21.69], [-9.78, 1.87, 21.69], [-10.4, 0.91, 23.3], [-7.8, 4.64, 23.31], [-7.2, 0.91, 23.3], [-9.78, 4.64, 23.32], [-0.07, 3.67, 24.88], [-7.85, 1.83, 24.91], [-7.15, 3.67, 24.89], [-9.82, 1.82, 24.94], [-10.4, 0.85, 26.59], [-7.88, 4.59, 26.42], [-7.21, 0.82, 26.48], [-9.82, 4.57, 26.49], [-10.35, 3.54, 28.09], [-7.81, 1.41, 28.26], [-7.37, 3.47, 28.09], [-9.74, 1.66, 28.19], [-6.32, 2.35, 53.24], [-7.79, 0.81, 53.34], [-2.43, 4.85, 51.39], [-9.19, 1.24, 51.71], [-7.09, 4.51, 51.96], [-4.31, 1.11, 52.12], [-0.66, 0.42, 50.78], [-8.49, 3.12, 50.7], [-3.4, 3.03, 50.68], [-5.9, 0.19, 50.44], [-7.25, 1.69, 49.37], [-4.55, 4.41, 49.23], [-2.02, 1.76, 49.35], [-9.83, 4.51, 49.26], [-5.97, 3.09, 48.02], [-3.21, 0.23, 48.0], [-8.46, 0.38, 47.9], [-0.77, 3.05, 47.86], [-2.01, 4.48, 46.6], [-9.8, 1.68, 46.61], [-7.2, 4.48, 46.6], [-4.61, 1.68, 46.61], [-0.75, 0.33, 45.34], [-8.46, 3.0, 45.3], [-3.26, 3.15, 45.21], [-5.96, 0.25, 45.17], [-7.21, 1.68, 43.9], [-4.6, 4.48, 43.91], [-2.0, 1.68, 43.9], [-9.81, 4.48, 43.91], [-5.95, 3.12, 42.64], [-3.25, 0.21, 42.6], [-8.46, 0.35, 42.51], [-0.76, 3.04, 42.48], [-2.01, 4.48, 41.2], [-9.8, 1.68, 41.21], [-7.2, 4.48, 41.21], [-4.61, 1.68, 41.21], [-0.75, 0.33, 39.94], [-8.46, 3.0, 39.91], [-3.26, 3.15, 39.82], [-5.96, 0.25, 39.78], [-7.21, 1.68, 38.51], [-4.6, 4.48, 38.52], [-2.0, 1.68, 38.51], [-9.81, 4.48, 38.52], [-5.95, 3.12, 37.25], [-3.25, 0.21, 37.21], [-8.46, 0.35, 37.12], [-0.76, 3.04, 37.08], [-2.01, 4.48, 35.81], [-9.8, 1.68, 35.82], [-7.2, 4.48, 35.81], [-4.61, 1.68, 35.82], [-0.78, 0.33, 34.58], [-8.52, 3.07, 34.52], [-3.2, 3.09, 34.4], [-5.92, 0.2, 34.4], [-7.24, 1.67, 33.27], [-4.54, 4.48, 33.11], [-2.0, 1.56, 33.03], [-9.92, 4.49, 33.1], [-5.9, 3.0, 32.0], [-3.22, 0.1, 31.69], [-8.59, 0.52, 31.84], [-0.78, 3.02, 31.57], [-2.34, 4.16, 30.26], [-9.4, 2.14, 30.43], [-6.93, 4.75, 31.06], [-4.18, 2.07, 30.37], [-8.43, 3.93, 29.4], [-5.95, 0.39, 29.42]], "largest_force_eV_per_A": 0.038}, "notes_on_the_results": {"known_limit": "Our DFT code often warns that a k-mesh, which is shifted off Γ, lacks the crystal's symmetry. For 107 bulk crystals with that warning, the HSE06 gaps were within 0.1 eV of VASP's. Its effect on the slabs is untested. ", "warnings": ["Cu₂ZnSnS₄'s bare levels, and so the dipole, are those of its partly filled plane, and may be far from a real surface's. So may the line-up, where the crystals hardly bond.", "In r²SCAN's narrower gaps the two crystals' bands overlap, so charge that passes between them may make the offsets too small."]}, "run_times": ["structure search with the learned potential PET-MAD and D3 (184 atoms): 308 s on 16 vCPUs (Intel Xeon).", "r²SCAN+rVV10 potentials and edges of a bulk crystal in our DFT code, 2 runs (4 to 8 atoms): 4 to 14 s each on 16 vCPUs (AMD EPYC).", "HSE06 band edges of a bulk crystal in our DFT code, 2 runs (4 to 8 atoms): 13 to 19 s each on 16 vCPUs (AMD EPYC, Intel Xeon).", "r²SCAN+rVV10 relaxation of a slab in our DFT code, 5 runs (72 to 184 atoms): 101 to 853 s each on 16 vCPUs (AMD EPYC).", "r²SCAN+rVV10 single point of a slab in our DFT code, 5 runs (72 to 184 atoms): 38 to 363 s each on 16 vCPUs (AMD EPYC)."]}